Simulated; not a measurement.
{"subject": "Diffusion of Ti along the Σ3 (112)[1-10] symmetric tilt boundary of Cu (fcc)", "series": ["Solutes and the host's own atoms diffusing along the Σ3 (112)[1-10] symmetric tilt boundary of Cu (fcc), in which the moving element changes", "Diffusion of Ti along grain boundaries of Cu (fcc), in which the boundary changes", "Diffusion of Ti along the Σ3 (112)[1-10] symmetric tilt boundary of metals, in which the host changes"], "method": "Plane-wave PAW r²SCAN, at a cutoff of 450 eV, with no spin–orbit coupling, zero-point energy, tunnelling or entropy. The periodic cell has 232 sites and one defect, 8.0 Å from its images. Its size is fixed, as are the atoms at its second boundary, 21.3 Å away. The perfect crystal's cell has 108 sites, and meshes that are about as dense. A learned potential proposed the defect's forms and the hops between them, some of several atoms at once, within about 4.5 Å of the boundary. An optimiser of ours then relaxed on r²SCAN's forces the forms that might be lowest, and the forms and saddles of the lowest routes, aiming at 0.03 eV/Å, on 6 k-points and with a Gaussian smearing of 0.25 eV. It passed by those of the host's hops that the potential, corrected by the case's DFT results, put about 0.3 eV or more under their route's top. Hops in which atoms pass from site to site in a ring round the cell were left out. Each relaxed hop was traced from end to end, in steps that move no atom by more than about 1 Å, so a short one may have no points but its ends and its top. No frequencies were calculated. Each energy is a single point on 21 k-points, with a search for lower electronic states, extrapolated from a smearing of 0.15 eV. There the program solves a few k-points and interpolates to the rest, and the search's trials take a coarser mesh. The other methods are such single points on r²SCAN's deciding structures, on 21 k-points, scaled to their own volume of Cu: PBEsol (360 eV, lengths × 0.9964) and RPBE (360 eV, lengths × 1.0269). Lengths, charges and moments are r²SCAN's. A route is a chain of hops that carries Ti on without end, at least partly along the named direction, and its migration barrier is its highest point over that defect's lowest form. A guest and its vacancy or extra atom travel together, within about half the cell's width, so routes on which they part are left out. Each activation energy counts from the lowest state in its own cell, so where the boundary binds the mover it can have a higher one than the crystal and still carry more. An activation energy adds the cost of forming that defect from the lowest state of Ti in the same cell, with the host's atoms taken from or given to the perfect crystal.", "known_errors": "In random cases without a gap, a second search, twice as hard and on another potential, changed the easiest direction's value by 0.03 eV on average (2% of the mean value), and by over 0.1 eV in 4 of 32, and the other direction's by 0.02 eV on average (1% of the mean value), and by over 0.1 eV in 3 of 32. In tests, mostly of metals' grain boundaries, a new search in a cell of about twice the area changed the easiest direction's value by 0.15 eV on average (8% of the mean value), and by over 0.1 eV in 7 of 12, and the other direction's by 0.13 eV on average (6% of the mean value), and by over 0.1 eV in 3 of 11. One ordered boundary or interface at 0 K isn't a real one, which is more disordered and has many routes.", "lab_check": "This sort missed its lab check, of activation energies in metals. Differences between guests in one metal were off by 0.41 eV, or 148% of their measured size. Differences between metals' self-diffusion were off by 0.50 eV, or 54% of their measured size. Most guests' measurements are of the triple product, which includes segregation, and were compared with the route's top over the guest in the perfect crystal. The median of three of our higher-energy boundaries stood for a polycrystal. Each was taken in its easiest direction, though a real polycrystal needs the harder ones too.", "clean_boundary": {"method": "r²SCAN", "crystal": "fcc", "sigma": 3, "disorientation_deg": 60.0, "energy_J_m2": 0.657, "excess_volume_A": 0.1, "work_of_separation_J_m2": 2.94, "roomiest_hole_radius_A": 1.91, "roomiest_hole_radius_in_the_bulk_A": 1.79, "repeat_in_coincidence_cells": 1, "found_by": "A search of 1,000 trials on interatomic potentials, ranked by the learned PET-MAD, varied the grains' slide, the boundary's number of atoms and its repeat, at the crystal's composition. r²SCAN relaxed the lowest candidates, and this is the lowest of those that ended soundly, or the simplest that ties with it."}, "doubts": ["Some of these results are doubtful; see the notes after them."], "in_the_perfect_crystal": [{"defect": "Ti on a site", "searched": {"PET-MAD": {"starts": 5, "forms": 1}, "r²SCAN": {"forms": 1}}, "forms": [{"form": "A", "Ti": {"neighbours_A": {"Cu": [2.57, 2.57, 2.57, 2.57, 2.57, 2.57, 2.57, 2.57, 2.57, 2.57, 2.57, 2.58]}, "next_atom_beyond_those_A": 3.57, "Voronoi_volume_A3": 12.0, "from_the_nearest_Cu_site_A": 0.0, "Bader_charge_e": 1.39, "moment_muB": 0.0}, "over_the_lowest_form_eV": {"r²SCAN": 0.0}}], "lowest_form_over_the_lowest_state_of_Ti_here_eV": {"r²SCAN": 0.0, "PBEsol": 0.0, "RPBE": 0.0}}, {"defect": "Ti in place of Cu, with one Cu vacancy", "searched": {"PET-MAD": {"starts": 20, "forms": 7, "paths": 17}, "r²SCAN": {"forms": 7, "paths": 2, "further_tops_looked_at": 5}}, "forms": [{"form": "A", "Ti": {"neighbours_A": {"Cu": [2.57, 2.57, 2.57, 2.57, 2.57, 2.57, 2.57, 2.57, 2.58, 2.58, 2.58, 2.58]}, "next_atom_beyond_those_A": 3.56, "Voronoi_volume_A3": 12.1, "from_the_nearest_Cu_site_A": 0.0, "Bader_charge_e": 1.39, "moment_muB": 0.0}, "emptiest_Cu_site_before_it_was_emptied": {"neighbours_A": {"Cu": [2.53, 2.53, 2.53, 2.53, 2.53, 2.53, 2.53, 2.53, 2.53, 2.53, 2.53, 2.53]}, "next_atom_beyond_those_A": 3.58, "Voronoi_volume_A3": 11.4}, "nearest_atom_to_that_site_now_A": 2.48, "Ti_to_that_A": 6.69, "over_the_lowest_form_eV": {"r²SCAN": 0.0}}, {"form": "B", "Ti": {"neighbours_A": {"Cu": [2.52, 2.53, 2.53, 2.53, 2.56, 2.56, 2.63, 2.63, 2.63, 2.63, 2.67]}, "next_atom_beyond_those_A": 3.39, "Voronoi_volume_A3": 13.3, "from_the_nearest_Cu_site_A": 0.17, "Bader_charge_e": 1.39, "moment_muB": 0.0}, "emptiest_Cu_site_before_it_was_emptied": {"neighbours_A": {"Cu": [2.53, 2.53, 2.53, 2.53, 2.53, 2.53, 2.53, 2.53, 2.53, 2.53, 2.53, 2.53]}, "next_atom_beyond_those_A": 3.58, "Voronoi_volume_A3": 11.4}, "nearest_atom_to_that_site_now_A": 2.36, "Ti_to_that_A": 2.36, "over_the_lowest_form_eV": {"r²SCAN": 0.01}}, {"form": "C", "Ti": {"neighbours_A": {"Cu": [2.57, 2.57, 2.57, 2.57, 2.57, 2.57, 2.57, 2.57, 2.57, 2.57, 2.58, 2.58]}, "next_atom_beyond_those_A": 3.56, "Voronoi_volume_A3": 12.0, "from_the_nearest_Cu_site_A": 0.0, "Bader_charge_e": 1.38, "moment_muB": 0.0}, "emptiest_Cu_site_before_it_was_emptied": {"neighbours_A": {"Cu": [2.53, 2.53, 2.53, 2.53, 2.53, 2.53, 2.53, 2.53, 2.53, 2.53, 2.53, 2.53]}, "next_atom_beyond_those_A": 3.58, "Voronoi_volume_A3": 11.4}, "nearest_atom_to_that_site_now_A": 2.49, "Ti_to_that_A": 5.65, "over_the_lowest_form_eV": {"r²SCAN": 0.05}}, {"form": "D", "Ti": {"neighbours_A": {"Cu": [2.56, 2.56, 2.57, 2.57, 2.57, 2.57, 2.57, 2.57, 2.57, 2.57, 2.57, 2.57]}, "next_atom_beyond_those_A": 3.56, "Voronoi_volume_A3": 12.0, "from_the_nearest_Cu_site_A": 0.01, "Bader_charge_e": 1.38, "moment_muB": 0.0}, "emptiest_Cu_site_before_it_was_emptied": {"neighbours_A": {"Cu": [2.53, 2.53, 2.53, 2.53, 2.53, 2.53, 2.53, 2.53, 2.53, 2.53, 2.53, 2.53]}, "next_atom_beyond_those_A": 3.58, "Voronoi_volume_A3": 11.4}, "nearest_atom_to_that_site_now_A": 2.49, "Ti_to_that_A": 3.58, "over_the_lowest_form_eV": {"r²SCAN": 0.07}}], "lowest_form_over_the_lowest_state_of_Ti_here_eV": {"r²SCAN": 1.14, "PBEsol": 1.23, "RPBE": 0.98}, "main_hops": [{"hop": 1, "between_forms": ["B", "B"], "atoms_that_move_A": [["Ti", 2.19]], "Ti_at_the_top": {"neighbours_A": {"Cu": [2.41, 2.41, 2.41, 2.41, 2.75, 2.75, 2.75, 2.76]}, "next_atom_beyond_those_A": 3.28, "Voronoi_volume_A3": 14.9, "Bader_charge_e": 1.4, "moment_muB": 0.33}, "top_over_its_two_ends_eV": {"r²SCAN": [0.57, 0.57]}, "top_over_the_lowest_form_eV": {"r²SCAN": 0.57}}, {"hop": 2, "between_forms": ["D", "B"], "atoms_that_move_A": [["Cu", 2.42]], "Cu_at_the_top": {"neighbours_A": {"Cu": [2.33, 2.33, 2.35, 2.35, 2.67, 2.74, 2.76], "Ti": [2.69]}, "next_atom_beyond_those_A": 3.25, "Voronoi_volume_A3": 14.4, "Bader_charge_e": -0.02, "moment_muB": 0.0}, "top_over_its_two_ends_eV": {"r²SCAN": [0.67, 0.73]}, "top_over_the_lowest_form_eV": {"r²SCAN": 0.74}}], "lowest_route_in_any_direction": {"hops_in_a_repeat": 5, "repeat_A": 2.53, "highest_hop": 2, "migration_barrier_eV": {"r²SCAN": 0.74, "PBEsol": 0.74, "RPBE": 0.63}}}, {"defect": "Ti as an interstitial, or on a site beside an interstitial Cu atom", "not_calculated": "The learned potential put this defect's forms, and any routes that it found, over 1 eV above another's."}], "at_the_boundary": [{"defect": "Ti on a site", "searched": {"PET-MAD": {"starts": 28, "forms": 12}, "r²SCAN": {"forms": 4}}, "forms": [{"form": "A", "Ti": {"height_A": 1.54, "neighbours_A": {"Cu": [2.55, 2.55, 2.56, 2.56, 2.61, 2.61, 2.65, 2.65, 2.67, 2.68, 2.68, 2.77, 2.77]}, "next_atom_beyond_those_A": 3.56, "Voronoi_volume_A3": 12.6, "from_the_nearest_Cu_site_A": 0.03, "Bader_charge_e": 1.4, "moment_muB": 0.0}, "over_the_lowest_form_eV": {"r²SCAN": 0.0}}, {"form": "B", "Ti": {"height_A": 3.19, "neighbours_A": {"Cu": [2.52, 2.52, 2.53, 2.56, 2.57, 2.6, 2.6, 2.72, 2.73, 2.75, 2.75, 2.82, 2.86]}, "next_atom_beyond_those_A": 3.48, "Voronoi_volume_A3": 12.7, "from_the_nearest_Cu_site_A": 0.06, "Bader_charge_e": 1.41, "moment_muB": -0.0}, "over_the_lowest_form_eV": {"r²SCAN": 0.03}}], "lowest_form_over_the_lowest_state_of_Ti_here_eV": {"r²SCAN": 0.0, "PBEsol": 0.0, "RPBE": 0.0}}, {"defect": "Ti in place of Cu, with one Cu vacancy", "searched": {"PET-MAD": {"starts": 272, "forms": 280, "paths": 650}, "r²SCAN": {"forms": 36, "paths": 21, "further_tops_looked_at": 13}}, "forms": [{"form": "A", "Ti": {"height_A": 1.63, "neighbours_A": {"Cu": [2.44, 2.6, 2.6, 2.65, 2.66, 2.79, 2.79, 2.93, 2.94, 2.98, 2.99, 2.99, 3.13, 3.13, 3.24, 3.24]}, "next_atom_beyond_those_A": 3.58, "Voronoi_volume_A3": 15.2, "from_the_nearest_Cu_site_A": 0.89, "Bader_charge_e": 1.44, "moment_muB": 0.5}, "emptiest_Cu_site_before_it_was_emptied": {"height_A": 0.14, "neighbours_A": {"Cu": [2.41, 2.44, 2.49, 2.49, 2.53, 2.53, 2.54, 2.54, 2.55, 2.55, 2.56]}, "next_atom_beyond_those_A": 3.46, "Voronoi_volume_A3": 11.7}, "nearest_atom_to_that_site_now_A": 1.55, "Ti_to_that_A": 1.55, "over_the_lowest_form_eV": {"r²SCAN": 0.0}}, {"form": "B", "Ti": {"height_A": 0.52, "neighbours_A": {"Cu": [2.45, 2.59, 2.59, 2.65, 2.65, 2.78, 2.78, 2.95, 2.95, 2.96, 3.02, 3.02, 3.14, 3.15, 3.2, 3.2]}, "next_atom_beyond_those_A": 3.59, "Voronoi_volume_A3": 15.2, "from_the_nearest_Cu_site_A": 1.46, "Bader_charge_e": 1.44, "moment_muB": 0.49}, "emptiest_Cu_site_before_it_was_emptied": {"height_A": 2.03, "neighbours_A": {"Cu": [2.48, 2.5, 2.5, 2.5, 2.5, 2.52, 2.53, 2.53, 2.53, 2.53, 2.54, 2.54]}, "next_atom_beyond_those_A": 3.54, "Voronoi_volume_A3": 11.3}, "nearest_atom_to_that_site_now_A": 1.7, "Ti_to_that_A": 1.7, "host_atoms_well_off_their_sites": 4, "over_the_lowest_form_eV": {"r²SCAN": 0.01}}, {"form": "C", "Ti": {"height_A": 0.92, "neighbours_A": {"Cu": [2.49, 2.52, 2.56, 2.58, 2.62, 2.66, 2.72, 2.73, 2.8, 2.81, 2.82, 2.95]}, "next_atom_beyond_those_A": 3.23, "Voronoi_volume_A3": 14.0, "from_the_nearest_Cu_site_A": 0.33, "Bader_charge_e": 1.42, "moment_muB": 0.0}, "emptiest_Cu_site_before_it_was_emptied": {"height_A": 0.92, "neighbours_A": {"Cu": [2.42, 2.42, 2.45, 2.45, 2.45, 2.45, 2.49, 2.49, 2.52, 2.53, 2.53, 2.93]}, "next_atom_beyond_those_A": 3.57, "Voronoi_volume_A3": 11.0}, "nearest_atom_to_that_site_now_A": 2.13, "Ti_to_that_A": 2.13, "over_the_lowest_form_eV": {"r²SCAN": 0.02}}, {"form": "D", "Ti": {"height_A": 3.15, "neighbours_A": {"Cu": [2.49, 2.49, 2.61, 2.64, 2.65, 2.69, 2.69, 2.7, 2.72, 2.74, 2.78, 2.78]}, "next_atom_beyond_those_A": 3.44, "Voronoi_volume_A3": 13.8, "from_the_nearest_Cu_site_A": 0.26, "Bader_charge_e": 1.41, "moment_muB": 0.0}, "emptiest_Cu_site_before_it_was_emptied": {"height_A": 2.96, "neighbours_A": {"Cu": [2.42, 2.42, 2.43, 2.43, 2.46, 2.46, 2.48, 2.5, 2.5, 2.53, 2.53]}, "next_atom_beyond_those_A": 3.19, "Voronoi_volume_A3": 11.0}, "nearest_atom_to_that_site_now_A": 2.22, "Ti_to_that_A": 2.22, "over_the_lowest_form_eV": {"r²SCAN": 0.02}}, {"form": "E", "Ti": {"height_A": 2.28, "neighbours_A": {"Cu": [2.48, 2.49, 2.51, 2.51, 2.52, 2.61, 2.62, 2.64, 2.71, 2.83]}, "next_atom_beyond_those_A": 3.15, "Voronoi_volume_A3": 13.6, "from_the_nearest_Cu_site_A": 1.03, "Bader_charge_e": 1.4, "moment_muB": 0.0}, "emptiest_Cu_site_before_it_was_emptied": {"height_A": 1.11, "neighbours_A": {"Cu": [2.45, 2.45, 2.47, 2.47, 2.48, 2.51, 2.51, 2.53, 2.53, 2.56, 2.56]}, "next_atom_beyond_those_A": 3.45, "Voronoi_volume_A3": 11.6}, "nearest_atom_to_that_site_now_A": 1.84, "Ti_to_that_A": 2.66, "host_atoms_well_off_their_sites": 4, "over_the_lowest_form_eV": {"r²SCAN": 0.28}}, {"form": "F", "Ti": {"height_A": 0.16, "neighbours_A": {"Cu": [2.46, 2.5, 2.53, 2.54, 2.56, 2.58, 2.68, 2.68, 2.69, 2.73]}, "next_atom_beyond_those_A": 3.14, "Voronoi_volume_A3": 13.8, "from_the_nearest_Cu_site_A": 0.25, "Bader_charge_e": 1.4, "moment_muB": 0.0}, "emptiest_Cu_site_before_it_was_emptied": {"height_A": 0.14, "neighbours_A": {"Cu": [2.41, 2.44, 2.49, 2.49, 2.53, 2.53, 2.54, 2.54, 2.55, 2.55, 2.56]}, "next_atom_beyond_those_A": 3.46, "Voronoi_volume_A3": 11.7}, "nearest_atom_to_that_site_now_A": 2.15, "Ti_to_that_A": 2.28, "over_the_lowest_form_eV": {"r²SCAN": 0.28}}, {"form": "G", "Ti": {"height_A": 0.83, "neighbours_A": {"Cu": [2.46, 2.47, 2.55, 2.57, 2.58, 2.58, 2.63, 2.72, 2.73, 2.74]}, "next_atom_beyond_those_A": 3.09, "Voronoi_volume_A3": 13.9, "from_the_nearest_Cu_site_A": 0.39, "Bader_charge_e": 1.39, "moment_muB": 0.0}, "emptiest_Cu_site_before_it_was_emptied": {"height_A": 0.92, "neighbours_A": {"Cu": [2.42, 2.42, 2.45, 2.45, 2.45, 2.45, 2.49, 2.49, 2.52, 2.53, 2.53, 2.93]}, "next_atom_beyond_those_A": 3.57, "Voronoi_volume_A3": 11.0}, "nearest_atom_to_that_site_now_A": 2.06, "Ti_to_that_A": 2.06, "over_the_lowest_form_eV": {"r²SCAN": 0.31}}, {"form": "H", "Ti": {"height_A": 0.17, "neighbours_A": {"Cu": [2.46, 2.55, 2.55, 2.56, 2.56, 2.57, 2.58, 2.59, 2.6, 2.6, 2.62]}, "next_atom_beyond_those_A": 3.35, "Voronoi_volume_A3": 12.5, "from_the_nearest_Cu_site_A": 0.08, "Bader_charge_e": 1.38, "moment_muB": 0.0}, "emptiest_Cu_site_before_it_was_emptied": {"height_A": 2.53, "neighbours_A": {"Cu": [2.41, 2.46, 2.48, 2.5, 2.5, 2.53, 2.53, 2.53, 2.53, 2.58, 2.58]}, "next_atom_beyond_those_A": 3.49, "Voronoi_volume_A3": 11.7}, "nearest_atom_to_that_site_now_A": 2.21, "Ti_to_that_A": 3.53, "over_the_lowest_form_eV": {"r²SCAN": 0.49}}, {"form": "I", "Ti": {"height_A": 1.12, "neighbours_A": {"Cu": [2.49, 2.5, 2.52, 2.52, 2.52, 2.56, 2.57, 2.58, 2.58, 2.6, 2.61]}, "next_atom_beyond_those_A": 3.42, "Voronoi_volume_A3": 12.3, "from_the_nearest_Cu_site_A": 0.02, "Bader_charge_e": 1.38, "moment_muB": 0.0}, "emptiest_Cu_site_before_it_was_emptied": {"height_A": 0.14, "neighbours_A": {"Cu": [2.41, 2.44, 2.49, 2.49, 2.53, 2.53, 2.54, 2.54, 2.55, 2.55, 2.56]}, "next_atom_beyond_those_A": 3.46, "Voronoi_volume_A3": 11.7}, "nearest_atom_to_that_site_now_A": 2.27, "Ti_to_that_A": 3.6, "over_the_lowest_form_eV": {"r²SCAN": 0.58}}, {"form": "J", "Ti": {"height_A": 1.29, "neighbours_A": {"Cu": [2.49, 2.49, 2.51, 2.51, 2.52, 2.52, 2.54, 2.58, 2.62, 2.63, 2.85]}, "next_atom_beyond_those_A": 3.38, "Voronoi_volume_A3": 13.1, "from_the_nearest_Cu_site_A": 0.52, "Bader_charge_e": 1.38, "moment_muB": -0.0}, "emptiest_Cu_site_before_it_was_emptied": {"height_A": 2.53, "neighbours_A": {"Cu": [2.41, 2.46, 2.48, 2.5, 2.5, 2.53, 2.53, 2.53, 2.53, 2.58, 2.58]}, "next_atom_beyond_those_A": 3.49, "Voronoi_volume_A3": 11.7}, "nearest_atom_to_that_site_now_A": 1.4, "Ti_to_that_A": 1.99, "host_atoms_well_off_their_sites": 3, "over_the_lowest_form_eV": {"r²SCAN": 0.72}}], "lowest_form_over_the_lowest_state_of_Ti_here_eV": {"r²SCAN": 0.72, "PBEsol": 0.81, "RPBE": 0.67}, "main_hops": [{"hop": 1, "between_forms": ["H", "A"], "atoms_that_move_A": [["Cu", 2.35], ["Ti", 1.52]], "Ti_at_the_top": {"height_A": 0.23, "neighbours_A": {"Cu": [2.47, 2.53, 2.53, 2.54, 2.56, 2.59, 2.59, 2.6, 2.62, 2.64, 2.65]}, "next_atom_beyond_those_A": 3.07, "Voronoi_volume_A3": 12.5, "Bader_charge_e": 1.39, "moment_muB": 0.0}, "top_over_its_two_ends_eV": {"r²SCAN": [0.09, 0.58]}, "top_over_the_lowest_form_eV": {"r²SCAN": 0.58}}, {"hop": 2, "between_forms": ["H", "F"], "atoms_that_move_A": [["Cu", 2.07]], "Cu_at_the_top": {"height_A": 1.37, "neighbours_A": {"Cu": [2.35, 2.45, 2.47, 2.7, 2.73, 2.74, 2.88, 2.98], "Ti": [2.77]}, "next_atom_beyond_those_A": 3.01, "Voronoi_volume_A3": 14.9, "Bader_charge_e": 0.04, "moment_muB": 0.0}, "top_over_its_two_ends_eV": {"r²SCAN": [0.12, 0.32]}, "top_over_the_lowest_form_eV": {"r²SCAN": 0.61}}, {"hop": 3, "between_forms": ["E", "J"], "atoms_that_move_A": [["Ti", 2.17]], "Ti_at_the_top": {"height_A": 1.32, "neighbours_A": {"Cu": [2.48, 2.49, 2.49, 2.5, 2.54, 2.56, 2.61, 2.66, 2.67, 2.71, 2.89]}, "next_atom_beyond_those_A": 3.31, "Voronoi_volume_A3": 13.7, "Bader_charge_e": 1.4, "moment_muB": 0.0}, "top_over_its_two_ends_eV": {"r²SCAN": [0.48, 0.04]}, "top_over_the_lowest_form_eV": {"r²SCAN": 0.76}}, {"hop": 4, "between_forms": ["E", "one that isn't listed"], "atoms_that_move_A": [["Cu", 2.63]], "Cu_at_the_top": {"height_A": 1.04, "neighbours_A": {"Cu": [2.26, 2.34, 2.41, 2.59, 2.61, 2.62, 2.83, 2.89, 2.89], "Ti": [2.56]}, "next_atom_beyond_those_A": 3.28, "Voronoi_volume_A3": 13.9, "Bader_charge_e": -0.08, "moment_muB": 0.0}, "top_over_the_lowest_form_eV": {"r²SCAN": 0.93}}, {"hop": 5, "between_forms": ["I", "G"], "atoms_that_move_A": [["Cu", 2.33]], "Cu_at_the_top": {"height_A": 0.51, "neighbours_A": {"Cu": [2.3, 2.35, 2.36, 2.38, 2.47, 2.77, 2.88, 2.88], "Ti": [2.54]}, "next_atom_beyond_those_A": 3.01, "Voronoi_volume_A3": 13.5, "Bader_charge_e": -0.08, "moment_muB": 0.0}, "top": "A saddle that converged only to 0.24 eV/Å.", "top_over_its_two_ends_eV": {"r²SCAN": [0.38, 0.65]}, "top_over_the_lowest_form_eV": {"r²SCAN": 0.97}}], "lowest_route_along_[1-10]": {"hops_in_a_repeat": 5, "repeat_A": {"[1-10]": 2.53, "[11-1]": 0.0}, "highest_hop": 2, "migration_barrier_eV": {"r²SCAN": 0.61, "PBEsol": 0.6, "RPBE": 0.46}}, "lowest_route_along_[11-1]": {"highest_hop": 5, "migration_barrier_eV": {"r²SCAN": 0.97, "PBEsol": 0.96, "RPBE": 0.76}}}, {"defect": "Ti as an interstitial, or on a site beside an interstitial Cu atom", "searched": {"PET-MAD": {"starts": 193, "forms": 74, "paths": 779}, "r²SCAN": {"forms": 16, "paths": 8, "further_tops_looked_at": 5}}, "forms": [{"form": "A", "Ti": {"height_A": 0.84, "neighbours_A": {"Cu": [2.51, 2.54, 2.57, 2.58, 2.61, 2.61, 2.62, 2.62, 2.85, 2.95, 2.96, 3.04, 3.11]}, "next_atom_beyond_those_A": 3.33, "Voronoi_volume_A3": 13.9, "from_the_nearest_Cu_site_A": 0.08, "Bader_charge_e": 1.43, "moment_muB": 0.0}, "Cu_atom_farthest_off_a_site": {"height_A": 0.11, "neighbours_A": {"Cu": [2.21, 2.21, 2.32, 2.34, 2.36, 2.47, 2.48, 2.49, 2.67, 2.81]}, "next_atom_beyond_those_A": 3.36, "Voronoi_volume_A3": 10.7, "from_the_nearest_Cu_site_A": 1.34}, "Ti_to_that_A": 3.59, "host_atoms_well_off_their_sites": 2, "over_the_lowest_form_eV": {"r²SCAN": 0.0}}, {"form": "B", "Ti": {"height_A": 1.6, "neighbours_A": {"Cu": [2.56, 2.57, 2.58, 2.6, 2.65, 2.65, 2.66, 2.68, 2.69, 2.71, 2.72, 2.76, 2.91]}, "next_atom_beyond_those_A": 3.47, "Voronoi_volume_A3": 13.3, "from_the_nearest_Cu_site_A": 0.15, "Bader_charge_e": 1.42, "moment_muB": -0.0}, "Cu_atom_farthest_off_a_site": {"height_A": 0.11, "neighbours_A": {"Cu": [2.21, 2.23, 2.3, 2.4, 2.43, 2.45, 2.45, 2.46, 2.81], "Ti": [2.71]}, "next_atom_beyond_those_A": 3.23, "Voronoi_volume_A3": 10.8, "from_the_nearest_Cu_site_A": 1.45}, "Ti_to_that_A": 2.71, "host_atoms_well_off_their_sites": 2, "over_the_lowest_form_eV": {"r²SCAN": 0.05}}, {"form": "C", "Ti": {"height_A": 0.97, "neighbours_A": {"Cu": [2.57, 2.57, 2.59, 2.6, 2.61, 2.62, 2.65, 2.66, 2.66, 2.66, 2.75, 2.76]}, "next_atom_beyond_those_A": 3.42, "Voronoi_volume_A3": 13.4, "from_the_nearest_Cu_site_A": 0.52, "Bader_charge_e": 1.42, "moment_muB": 0.0}, "Cu_atom_farthest_off_a_site": {"height_A": 1.08, "neighbours_A": {"Cu": [2.21, 2.24, 2.35, 2.35, 2.37, 2.48, 2.54, 2.56, 2.85], "Ti": [2.59]}, "next_atom_beyond_those_A": 3.2, "Voronoi_volume_A3": 11.0, "from_the_nearest_Cu_site_A": 1.53}, "Ti_to_that_A": 2.59, "host_atoms_well_off_their_sites": 5, "over_the_lowest_form_eV": {"r²SCAN": 0.1}}, {"form": "D", "Ti": {"height_A": 0.11, "neighbours_A": {"Cu": [2.48, 2.54, 2.56, 2.58, 2.59, 2.6, 2.61, 2.61, 2.65, 2.67, 2.83, 2.85]}, "next_atom_beyond_those_A": 3.44, "Voronoi_volume_A3": 13.1, "from_the_nearest_Cu_site_A": 0.56, "Bader_charge_e": 1.41, "moment_muB": 0.0}, "Cu_atom_farthest_off_a_site": {"height_A": 1.11, "neighbours_A": {"Cu": [2.2, 2.26, 2.33, 2.35, 2.38, 2.48, 2.59, 2.59, 2.69], "Ti": [2.59]}, "next_atom_beyond_those_A": 3.33, "Voronoi_volume_A3": 11.1, "from_the_nearest_Cu_site_A": 1.54}, "Ti_to_that_A": 2.59, "host_atoms_well_off_their_sites": 4, "over_the_lowest_form_eV": {"r²SCAN": 0.22}}, {"form": "E", "Ti": {"height_A": 1.31, "neighbours_A": {"Cu": [2.42, 2.47, 2.51, 2.53, 2.56, 2.58, 2.59, 2.65, 2.69, 2.71, 2.81, 2.85]}, "next_atom_beyond_those_A": 3.38, "Voronoi_volume_A3": 12.7, "from_the_nearest_Cu_site_A": 0.47, "Bader_charge_e": 1.4, "moment_muB": 0.0}, "Cu_atom_farthest_off_a_site": {"height_A": 0.2, "neighbours_A": {"Cu": [2.2, 2.21, 2.31, 2.32, 2.51, 2.53, 2.54, 2.68], "Ti": [2.42]}, "next_atom_beyond_those_A": 2.99, "Voronoi_volume_A3": 11.1, "from_the_nearest_Cu_site_A": 1.28}, "Ti_to_that_A": 2.42, "host_atoms_well_off_their_sites": 2, "over_the_lowest_form_eV": {"r²SCAN": 0.41}}, {"form": "F", "Ti": {"height_A": 0.11, "neighbours_A": {"Cu": [2.22, 2.39, 2.39, 2.47, 2.49]}, "next_atom_beyond_those_A": 2.84, "Voronoi_volume_A3": 12.7, "from_the_nearest_Cu_site_A": 0.99, "Bader_charge_e": 1.39, "moment_muB": 0.0}, "Cu_atom_farthest_off_a_site": {"height_A": 2.05, "neighbours_A": {"Ti": [2.22], "Cu": [2.25, 2.25, 2.31, 2.53, 2.53, 2.54, 2.55, 2.59, 2.6]}, "next_atom_beyond_those_A": 3.1, "Voronoi_volume_A3": 10.7, "from_the_nearest_Cu_site_A": 1.27}, "Ti_to_that_A": 2.22, "host_atoms_well_off_their_sites": 1, "over_the_lowest_form_eV": {"r²SCAN": 0.8}}], "lowest_form_over_the_lowest_state_of_Ti_here_eV": {"r²SCAN": 1.1, "PBEsol": 1.19, "RPBE": 1.01}, "main_hops": [{"hop": 1, "between_forms": ["E", "E"], "atoms_that_move_A": [["Ti", 2.42], ["Cu", 2.27], ["Cu", 2.27], ["Cu", 0.83], ["Cu", 0.83]], "Ti_at_the_top": {"height_A": 1.21, "neighbours_A": {"Cu": [2.38, 2.39, 2.4, 2.43, 2.5]}, "next_atom_beyond_those_A": 2.92, "Voronoi_volume_A3": 14.1, "Bader_charge_e": 1.41, "moment_muB": 0.34}, "top_over_its_two_ends_eV": {"r²SCAN": [0.28, 0.28]}, "top_over_the_lowest_form_eV": {"r²SCAN": 0.69}}, {"hop": 2, "between_forms": ["one that isn't listed", "one that isn't listed"], "atoms_that_move_A": [["Cu", 2.34], ["Cu", 2.34]], "Cu_at_the_top": {"height_A": 0.55, "neighbours_A": {"Cu": [2.27, 2.28, 2.33, 2.43, 2.44, 2.45, 2.51, 2.66, 2.69]}, "next_atom_beyond_those_A": 2.89, "Voronoi_volume_A3": 11.6, "Bader_charge_e": -0.11, "moment_muB": 0.0}, "top_over_the_lowest_form_eV": {"r²SCAN": 0.7}}, {"hop": 3, "between_forms": ["C", "F"], "atoms_that_move_A": [["Cu", 2.03], ["Ti", 1.43], ["Cu", 1.02]], "Ti_at_the_top": {"height_A": 0.35, "neighbours_A": {"Cu": [2.28, 2.38, 2.44, 2.46, 2.47, 2.66, 2.71, 2.77, 2.83]}, "next_atom_beyond_those_A": 2.92, "Voronoi_volume_A3": 13.0, "Bader_charge_e": 1.4, "moment_muB": 0.0}, "top_over_its_two_ends_eV": {"r²SCAN": [0.77, 0.06]}, "top_over_the_lowest_form_eV": {"r²SCAN": 0.87}}, {"hop": 4, "between_forms": ["one that isn't listed", "one that isn't listed"], "atoms_that_move_A": [["Cu", 2.06], ["Ti", 1.64], ["Cu", 1.06]], "Ti_at_the_top": {"height_A": 1.24, "neighbours_A": {"Cu": [2.24, 2.37, 2.46, 2.46, 2.53, 2.64, 2.64, 2.74, 2.79, 2.87]}, "next_atom_beyond_those_A": 3.07, "Voronoi_volume_A3": 12.6, "Bader_charge_e": 1.37, "moment_muB": 0.0}, "top_over_the_lowest_form_eV": {"r²SCAN": 0.95}}, {"hop": 5, "between_forms": ["D", "F"], "atoms_that_move_A": [["Cu", 2.09], ["Ti", 1.64], ["Cu", 1.06]], "Ti_at_the_top": {"height_A": 0.05, "neighbours_A": {"Cu": [2.24, 2.37, 2.46, 2.46, 2.53, 2.64, 2.64, 2.75, 2.78, 2.88]}, "next_atom_beyond_those_A": 3.04, "Voronoi_volume_A3": 12.6, "Bader_charge_e": 1.37, "moment_muB": 0.0}, "top_over_its_two_ends_eV": {"r²SCAN": [0.74, 0.16]}, "top_over_the_lowest_form_eV": {"r²SCAN": 0.96}}], "lowest_route_along_[1-10]": {"hops_in_a_repeat": 6, "repeat_A": {"[1-10]": 2.53, "[11-1]": 0.0}, "highest_hop": 2, "migration_barrier_eV": {"r²SCAN": 0.7, "PBEsol": 0.76, "RPBE": 0.63}}, "lowest_route_along_[11-1]": {"hops_in_a_repeat": 6, "repeat_A": {"[1-10]": 0.0, "[11-1]": 6.19}, "highest_hop": 5, "migration_barrier_eV": {"r²SCAN": 0.96, "PBEsol": 0.98, "RPBE": 0.81}}}], "result": {"in the perfect crystal": {"carried_in_r²SCAN_by": "Ti in place of Cu, with one Cu vacancy", "activation_energy_eV": {"r²SCAN": 1.87, "PBEsol": 1.97, "RPBE": 1.62}}, "along [1-10]": {"carried_in_r²SCAN_by": "Ti in place of Cu, with one Cu vacancy", "activation_energy_eV": {"r²SCAN": 1.32, "PBEsol": 1.41, "RPBE": 1.13}}, "along [11-1]": {"carried_in_r²SCAN_by": "Ti in place of Cu, with one Cu vacancy", "activation_energy_eV": {"r²SCAN": 1.68, "PBEsol": 1.77, "RPBE": 1.44}}, "segregation_energy_eV_negative_if_bound": {"r²SCAN": -0.19, "PBEsol": -0.2, "RPBE": -0.16}, "easiest_top_over_the_lowest_state_in_the_perfect_crystal_eV": {"r²SCAN": 1.13, "PBEsol": 1.21, "RPBE": 0.98}, "easiest_direction_less_the_perfect_crystal_eV": {"r²SCAN": -0.55, "PBEsol": -0.57, "RPBE": -0.48}, "agreement": "The methods agree on the sign. In r²SCAN, PBEsol and RPBE the activation energy is lower along the boundary. They span 0.09 eV, or 16% of the largest.", "with_the_segregation_energy_counted": {"about": "That difference plus the segregation energy is the change in the activation energy of the flux of Ti, while it's dilute and in equilibrium with the perfect crystal. A strongly bound one soon fills its sites, and then gains less.", "easiest_direction_less_the_perfect_crystal_eV": {"r²SCAN": -0.74, "PBEsol": -0.76, "RPBE": -0.64}, "agreement": "The methods agree on the sign. In r²SCAN, PBEsol and RPBE that flux has a lower activation energy along the boundary. They span 0.12 eV, or 16% of the largest."}, "log10_rates": {"about": "The common logarithm of (kT/h) exp(−E/kT), per second, with that activation energy as E. The prefactor is assumed, and entropies and correlation are left out, so it may be off by a few powers of ten.", "at_100_C": {"easiest direction": {"r²SCAN": -4.9, "PBEsol": -6.2, "RPBE": -2.4, "spread": 3.8}, "perfect crystal": {"r²SCAN": -12.4, "PBEsol": -13.7, "RPBE": -9.0, "spread": 4.7}}, "at_400_C": {"easiest direction": {"r²SCAN": 3.3, "PBEsol": 2.6, "RPBE": 4.7, "spread": 2.1}, "perfect crystal": {"r²SCAN": -0.9, "PBEsol": -1.6, "RPBE": 1.0, "spread": 2.6}}}}, "structures": {"of": "Ti in place of Cu, with one Cu vacancy, at the boundary, relaxed in r²SCAN", "cell_A": [[5.0567, 6.1932, 0.0], [-5.0567, 6.1932, 0.0], [0.0, 0.0, 42.5377]], "boundary_at_z_A": 21.27, "symbols": "Cu Cu Cu Cu Cu Cu Cu Cu Cu Cu Cu Cu Cu Cu Cu Cu Cu Cu Cu Cu Cu Cu Cu Cu Cu Cu Cu Cu Cu Cu Cu Cu Cu Cu Cu Cu Cu Cu Cu Cu Cu Cu Cu Cu Cu Cu Cu Cu Cu Cu Cu Cu Cu Cu Cu Cu Cu Cu Cu Cu Cu Cu Cu Cu Cu Cu Cu Cu Cu Cu Cu Cu Cu Cu Cu Cu Cu Cu Cu Cu Cu Cu Cu Cu Cu Cu Cu Cu Cu Cu Cu Cu Cu Cu Cu Cu Cu Cu Cu Cu Cu Cu Cu Cu Cu Cu Cu Cu Cu Cu Cu Cu Cu Cu Cu Cu Cu Cu Cu Cu Cu Cu Cu Cu Cu Cu Cu Cu Cu Cu Cu Cu Cu Cu Cu Cu Cu Cu Cu Cu Cu Cu Cu Cu Cu Cu Cu Cu Cu Cu Cu Cu Cu Cu Cu Cu Cu Cu Cu Cu Cu Cu Cu Cu Cu Cu Cu Cu Cu Cu Cu Cu Cu Cu Cu Cu Cu Cu Cu Cu Cu Cu Cu Cu Cu Cu Cu Cu Cu Cu Cu Cu Cu Cu Cu Cu Cu Cu Cu Cu Cu Cu Cu Cu Cu Cu Cu Cu Cu Cu Cu Cu Cu Cu Cu Cu Cu Cu Cu Cu Cu Cu Cu Cu Cu Cu Cu Cu Cu Cu Ti", "lowest_form_A": [[-1.26, 10.34, 0.87], [-2.53, 6.25, 0.92], [-2.53, 9.82, 40.98], [-1.26, 11.95, 41.42], [-1.26, 8.12, 42.4], [1.26, 4.15, 0.87], [0.0, 0.06, 0.92], [0.0, 3.63, 40.98], [1.26, 5.76, 41.42], [1.26, 1.93, 42.4], [1.26, 10.34, 0.87], [0.0, 6.25, 0.92], [0.0, 9.82, 40.98], [1.26, 11.95, 41.42], [1.26, 8.12, 42.4], [3.79, 10.34, 0.87], [2.53, 6.25, 0.92], [2.53, 9.82, 40.98], [3.79, 11.95, 41.42], [3.79, 8.12, 42.4], [-2.53, 8.51, 2.03], [-1.26, 6.56, 2.96], [-2.53, 10.66, 3.26], [-1.26, 8.69, 4.22], [-2.52, 6.63, 5.03], [-1.26, 10.76, 5.57], [-2.53, 8.71, 6.41], [-1.26, 6.64, 7.16], [-2.53, 10.76, 7.82], [-1.26, 8.7, 8.59], [-2.53, 6.63, 9.33], [-1.26, 10.76, 10.03], [-2.53, 8.7, 10.78], [-1.26, 6.63, 11.52], [-2.53, 10.76, 12.23], [-1.26, 8.69, 12.98], [-2.53, 6.63, 13.71], [-1.26, 10.75, 14.42], [-2.52, 8.69, 15.2], [-1.27, 6.64, 15.89], [-2.5, 10.76, 16.64], [-1.27, 8.74, 17.52], [-2.54, 6.61, 18.03], [-2.54, 8.59, 19.73], [-1.27, 6.5, 20.13], [-1.27, 8.18, 22.02], [-2.48, 12.09, 22.07], [-2.51, 9.96, 23.27], [-1.27, 12.0, 24.16], [-2.52, 7.86, 24.55], [-1.27, 9.88, 25.46], [-2.53, 11.96, 26.27], [-1.27, 7.82, 26.85], [-2.53, 9.88, 27.67], [-1.27, 11.94, 28.42], [-2.53, 7.82, 29.1], [-1.27, 9.87, 29.86], [-2.53, 11.94, 30.59], [-1.27, 7.81, 31.3], [-2.53, 9.87, 32.05], [-1.27, 11.94, 32.78], [-2.53, 7.81, 33.49], [-1.26, 9.87, 34.24], [-2.53, 11.93, 34.96], [-1.26, 7.8, 35.68], [-2.53, 9.87, 36.45], [-1.26, 11.92, 37.14], [-2.53, 7.8, 37.85], [-1.26, 9.86, 38.68], [-2.53, 11.91, 39.3], [-1.26, 7.8, 40.01], [0.0, 2.32, 2.03], [1.27, 0.36, 2.96], [0.0, 4.47, 3.26], [1.27, 2.5, 4.22], [0.0, 0.43, 5.03], [1.27, 4.56, 5.58], [0.0, 2.52, 6.41], [1.27, 0.44, 7.16], [0.0, 4.57, 7.82], [1.27, 2.51, 8.6], [0.0, 0.44, 9.33], [1.26, 4.57, 10.03], [0.0, 2.5, 10.78], [1.27, 0.44, 11.52], [0.0, 4.56, 12.23], [1.27, 2.5, 12.98], [-0.0, 0.43, 13.69], [1.27, 4.56, 14.42], [0.01, 2.49, 15.16], [1.25, 0.42, 15.88], [0.0, 4.55, 16.57], [1.28, 2.48, 17.36], [-0.04, 0.42, 18.07], [1.3, 4.52, 18.72], [0.06, 2.59, 19.56], [1.21, 0.31, 20.14], [1.32, 4.07, 21.11], [1.24, 1.86, 22.22], [-0.01, 5.97, 22.11], [0.02, 3.78, 23.31], [1.28, 5.79, 24.14], [0.02, 1.68, 24.67], [1.28, 3.69, 25.48], [0.0, 5.76, 26.25], [1.27, 1.63, 26.88], [0.0, 3.68, 27.67], [1.26, 5.75, 28.42], [0.0, 1.62, 29.1], [1.26, 3.68, 29.86], [-0.0, 5.75, 30.59], [1.26, 1.62, 31.3], [-0.0, 3.68, 32.04], [1.26, 5.74, 32.78], [-0.0, 1.61, 33.49], [1.26, 3.68, 34.24], [-0.0, 5.74, 34.96], [1.26, 1.61, 35.68], [0.0, 3.67, 36.45], [1.26, 5.73, 37.14], [0.0, 1.61, 37.85], [1.26, 3.67, 38.68], [0.0, 5.72, 39.3], [1.26, 1.61, 40.01], [0.0, 8.51, 2.03], [1.27, 6.56, 2.96], [0.0, 10.66, 3.26], [1.27, 8.69, 4.22], [0.0, 6.63, 5.03], [1.27, 10.76, 5.58], [0.0, 8.71, 6.41], [1.26, 6.64, 7.16], [0.0, 10.76, 7.82], [1.27, 8.7, 8.6], [0.0, 6.63, 9.33], [1.26, 10.76, 10.03], [-0.0, 8.7, 10.78], [1.26, 6.63, 11.51], [-0.0, 10.76, 12.23], [1.26, 8.69, 12.98], [0.0, 6.63, 13.71], [1.25, 10.75, 14.42], [-0.02, 8.69, 15.2], [1.27, 6.62, 15.88], [-0.04, 10.75, 16.64], [1.24, 8.67, 17.36], [0.01, 6.61, 18.03], [1.22, 10.71, 18.72], [0.0, 8.59, 19.73], [1.32, 6.51, 20.14], [1.2, 10.26, 21.11], [1.28, 8.06, 22.23], [-0.06, 12.09, 22.07], [-0.03, 9.96, 23.27], [1.24, 11.99, 24.14], [-0.02, 7.86, 24.55], [1.24, 9.89, 25.49], [-0.01, 11.96, 26.27], [1.25, 7.82, 26.88], [-0.01, 9.88, 27.67], [1.26, 11.95, 28.42], [-0.01, 7.82, 29.1], [1.26, 9.87, 29.86], [-0.0, 11.94, 30.59], [1.26, 7.81, 31.3], [-0.0, 9.87, 32.05], [1.26, 11.93, 32.78], [-0.0, 7.81, 33.49], [1.26, 9.87, 34.24], [0.0, 11.93, 34.96], [1.26, 7.8, 35.68], [0.0, 9.87, 36.45], [1.26, 11.92, 37.14], [0.0, 7.8, 37.85], [1.26, 9.86, 38.68], [0.0, 11.91, 39.3], [1.26, 7.8, 40.01], [2.53, 8.51, 2.03], [3.8, 6.56, 2.96], [2.53, 10.66, 3.26], [3.8, 8.69, 4.22], [2.53, 6.63, 5.03], [3.8, 10.76, 5.58], [2.53, 8.71, 6.41], [3.8, 6.64, 7.16], [2.53, 10.76, 7.82], [3.79, 8.7, 8.6], [2.53, 6.63, 9.33], [3.79, 10.76, 10.04], [2.53, 8.7, 10.78], [3.79, 6.63, 11.51], [2.52, 10.76, 12.23], [3.79, 8.69, 12.97], [2.53, 6.62, 13.69], [3.79, 10.75, 14.41], [2.52, 8.68, 15.16], [3.79, 6.63, 15.87], [2.52, 10.74, 16.58], [3.79, 8.67, 17.36], [2.56, 6.61, 18.07], [3.79, 10.73, 18.73], [2.46, 8.78, 19.56], [3.79, 7.01, 20.29], [3.79, 10.19, 21.15], [3.78, 8.03, 22.51], [2.53, 12.17, 22.11], [2.5, 9.98, 23.31], [3.79, 11.96, 24.16], [2.5, 7.87, 24.67], [3.79, 9.88, 25.49], [2.52, 11.96, 26.25], [3.79, 7.82, 26.9], [2.52, 9.88, 27.67], [3.79, 11.95, 28.4], [2.52, 7.82, 29.1], [3.79, 9.88, 29.85], [2.53, 11.94, 30.59], [3.79, 7.81, 31.3], [2.53, 9.87, 32.05], [3.79, 11.93, 32.78], [2.53, 7.81, 33.49], [3.79, 9.87, 34.24], [2.53, 11.93, 34.96], [3.79, 7.8, 35.67], [2.53, 9.87, 36.45], [3.79, 11.92, 37.14], [2.53, 7.8, 37.85], [3.79, 9.86, 38.68], [2.53, 11.91, 39.3], [3.79, 7.8, 40.01], [-1.27, 10.85, 19.64]], "top_of_the_easiest_route_A": [[-1.26, 10.34, 0.87], [-2.53, 6.25, 0.92], [-2.53, 9.82, 40.98], [-1.26, 11.95, 41.42], [-1.26, 8.12, 42.4], [1.26, 4.15, 0.87], [0.0, 0.06, 0.92], [0.0, 3.63, 40.98], [1.26, 5.76, 41.42], [1.26, 1.93, 42.4], [1.26, 10.34, 0.87], [0.0, 6.25, 0.92], [0.0, 9.82, 40.98], [1.26, 11.95, 41.42], [1.26, 8.12, 42.4], [3.79, 10.34, 0.87], [2.53, 6.25, 0.92], [2.53, 9.82, 40.98], [3.79, 11.95, 41.42], [3.79, 8.12, 42.4], [-2.53, 8.52, 2.02], [-1.26, 6.56, 2.96], [-2.53, 10.67, 3.25], [-1.26, 8.7, 4.21], [-2.53, 6.64, 5.03], [-1.27, 10.77, 5.56], [-2.53, 8.73, 6.4], [-1.27, 6.65, 7.16], [-2.54, 10.78, 7.81], [-1.27, 8.72, 8.59], [-2.54, 6.65, 9.32], [-1.28, 10.78, 10.02], [-2.54, 8.72, 10.77], [-1.28, 6.65, 11.5], [-2.55, 10.78, 12.21], [-1.28, 8.71, 12.96], [-2.54, 6.65, 13.69], [-1.29, 10.77, 14.39], [-2.55, 8.71, 15.17], [-1.27, 6.64, 15.86], [-2.59, 10.77, 16.56], [-1.29, 8.69, 17.34], [-2.54, 6.63, 18.01], [-1.39, 10.76, 18.67], [-2.55, 8.65, 19.57], [-1.24, 6.64, 20.16], [-1.25, 8.1, 22.4], [-2.56, 12.27, 22.15], [-2.54, 10.04, 23.37], [-1.26, 12.04, 24.19], [-2.53, 7.91, 24.63], [-1.25, 9.93, 25.53], [-2.52, 11.99, 26.29], [-1.25, 7.86, 26.9], [-2.52, 9.9, 27.7], [-1.25, 11.97, 28.43], [-2.52, 7.84, 29.11], [-1.25, 9.9, 29.87], [-2.52, 11.96, 30.6], [-1.25, 7.83, 31.31], [-2.52, 9.89, 32.06], [-1.25, 11.95, 32.79], [-2.52, 7.82, 33.5], [-1.25, 9.88, 34.25], [-2.52, 11.94, 34.97], [-1.26, 7.81, 35.68], [-2.52, 9.87, 36.46], [-1.26, 11.93, 37.15], [-2.52, 7.81, 37.85], [-1.26, 9.86, 38.68], [-2.52, 11.92, 39.31], [-1.26, 7.8, 40.01], [0.0, 2.32, 2.02], [1.26, 0.37, 2.95], [0.0, 4.48, 3.25], [1.26, 2.5, 4.21], [-0.0, 0.44, 5.03], [1.26, 4.57, 5.56], [-0.0, 2.53, 6.4], [1.26, 0.46, 7.16], [-0.01, 4.59, 7.8], [1.26, 2.53, 8.58], [-0.01, 0.46, 9.32], [1.25, 4.59, 10.02], [-0.01, 2.52, 10.77], [1.25, 0.46, 11.5], [-0.02, 4.59, 12.21], [1.25, 2.52, 12.97], [-0.02, 0.46, 13.69], [1.24, 4.58, 14.39], [-0.02, 2.52, 15.18], [1.25, 0.46, 15.87], [-0.01, 4.58, 16.59], [1.23, 2.56, 17.42], [-0.04, 0.46, 18.02], [-0.03, 2.49, 19.65], [1.24, 0.38, 20.12], [1.26, 4.56, 19.9], [1.34, 2.26, 21.84], [0.06, 6.0, 22.09], [0.04, 3.84, 23.29], [1.26, 5.85, 24.2], [0.02, 1.73, 24.55], [1.26, 3.74, 25.52], [0.01, 5.8, 26.29], [1.27, 1.66, 26.88], [0.01, 3.71, 27.7], [1.27, 5.78, 28.44], [0.01, 1.65, 29.1], [1.27, 3.7, 29.88], [0.01, 5.77, 30.61], [1.27, 1.63, 31.31], [0.01, 3.69, 32.06], [1.28, 5.76, 32.79], [0.01, 1.63, 33.5], [1.27, 3.69, 34.25], [0.01, 5.75, 34.97], [1.27, 1.62, 35.68], [0.01, 3.68, 36.46], [1.27, 5.74, 37.15], [0.01, 1.61, 37.86], [1.27, 3.67, 38.68], [0.0, 5.72, 39.31], [1.27, 1.61, 40.01], [0.0, 8.52, 2.03], [1.26, 6.56, 2.96], [0.0, 10.67, 3.25], [1.26, 8.7, 4.21], [-0.0, 6.64, 5.03], [1.26, 10.77, 5.56], [-0.0, 8.73, 6.4], [1.26, 6.65, 7.16], [-0.01, 10.78, 7.81], [1.26, 8.72, 8.59], [-0.01, 6.65, 9.32], [1.25, 10.78, 10.02], [-0.01, 8.72, 10.77], [1.25, 6.65, 11.49], [-0.01, 10.78, 12.21], [1.25, 8.72, 12.96], [-0.02, 6.65, 13.67], [1.25, 10.78, 14.4], [-0.02, 8.71, 15.15], [1.24, 6.65, 15.86], [-0.03, 10.76, 16.56], [1.26, 8.7, 17.36], [0.01, 6.63, 18.05], [1.21, 10.78, 18.73], [-0.03, 8.79, 19.56], [1.27, 6.9, 20.19], [1.3, 10.37, 21.15], [1.24, 8.19, 22.34], [0.04, 12.35, 22.17], [0.02, 10.07, 23.35], [1.29, 12.02, 24.21], [0.02, 7.93, 24.66], [1.3, 9.93, 25.52], [0.01, 11.99, 26.28], [1.28, 7.86, 26.89], [0.02, 9.9, 27.7], [1.28, 11.98, 28.43], [0.01, 7.84, 29.12], [1.28, 9.9, 29.87], [0.01, 11.96, 30.6], [1.28, 7.83, 31.31], [0.01, 9.89, 32.06], [1.27, 11.95, 32.79], [0.01, 7.82, 33.5], [1.27, 9.88, 34.25], [0.01, 11.94, 34.97], [1.27, 7.81, 35.68], [0.01, 9.87, 36.46], [1.27, 11.93, 37.15], [0.01, 7.81, 37.85], [1.27, 9.86, 38.68], [0.0, 11.92, 39.31], [1.27, 7.8, 40.01], [2.53, 8.52, 2.02], [3.79, 6.56, 2.96], [2.53, 10.67, 3.25], [3.79, 8.7, 4.21], [2.53, 6.64, 5.03], [3.79, 10.77, 5.56], [2.52, 8.72, 6.4], [3.79, 6.65, 7.16], [2.52, 10.78, 7.81], [3.78, 8.72, 8.58], [2.52, 6.65, 9.32], [3.78, 10.78, 10.01], [2.52, 8.72, 10.77], [3.78, 6.65, 11.5], [2.52, 10.78, 12.21], [3.78, 8.71, 12.96], [2.51, 6.65, 13.67], [3.78, 10.78, 14.4], [2.52, 8.71, 15.15], [3.76, 6.64, 15.87], [2.51, 10.76, 16.58], [3.78, 8.72, 17.38], [2.48, 6.64, 18.04], [3.84, 10.78, 18.74], [2.56, 8.83, 19.63], [3.75, 6.6, 20.14], [3.9, 10.39, 21.11], [3.79, 8.2, 22.16], [2.51, 12.29, 22.13], [2.57, 10.06, 23.3], [3.82, 12.05, 24.16], [2.55, 7.94, 24.59], [3.82, 9.93, 25.49], [2.55, 11.99, 26.28], [3.81, 7.86, 26.86], [2.55, 9.91, 27.69], [3.8, 11.97, 28.44], [2.54, 7.84, 29.1], [3.81, 9.9, 29.88], [2.54, 11.96, 30.61], [3.81, 7.83, 31.31], [2.54, 9.89, 32.06], [3.8, 11.95, 32.79], [2.54, 7.82, 33.5], [3.8, 9.88, 34.25], [2.54, 11.94, 34.97], [3.8, 7.81, 35.68], [2.54, 9.87, 36.46], [3.8, 11.93, 37.15], [2.54, 7.81, 37.85], [3.8, 9.86, 38.68], [2.53, 11.92, 39.31], [3.8, 7.8, 40.01], [-1.35, 10.33, 21.13]]}, "notes_on_the_results": {"doubts": ["For Ti as an interstitial, or on a site beside an interstitial Cu atom, at the boundary: at its highest point along [11-1] the two sides have sheared by 0.4 Å, which one defect couldn't do to a wide boundary, so that barrier may depend on the cell's width."]}, "run_times": ["search for forms and paths on the learned potential PET-MAD, 24 runs (107 to 233 atoms): 2 to 3,021 s each on 8 vCPUs (AMD EPYC, AMD EPYC 9755, Intel Xeon).", "search for forms and paths on the learned potential PET-MAD, 3 runs (231 to 233 atoms): 33 to 8,207 s each on 16 vCPUs (AMD EPYC 9755, Intel Xeon).", "force constants on the learned potential PET-MAD, from which DFT's optimiser starts, 75 runs (231 to 233 atoms): 73 to 332 s each on 8 vCPUs (AMD EPYC, AMD EPYC 9755, Intel Xeon).", "r²SCAN relaxations of forms, paths and saddles in the DFT code, 81 runs (231 to 233 atoms): 28 to 341 s each on one H100.", "r²SCAN single point, with a search for lower electronic states, in the DFT code, 34 runs (107 to 233 atoms): 27 to 115 s each on one H100.", "PBEsol stresses of the perfect crystal, for its lattice, in the DFT code (1 atoms): 4 s on 16 vCPUs (AMD EPYC).", "PBEsol single point, with a search for lower electronic states, in the DFT code, 18 runs (107 to 233 atoms): 21 to 58 s each on one H100.", "RPBE stresses of the perfect crystal, for its lattice, in the DFT code (1 atoms): 5 s on 16 vCPUs (AMD EPYC).", "RPBE single point, with a search for lower electronic states, in the DFT code, 18 runs (107 to 233 atoms): 21 to 81 s each on one H100.", "r²SCAN single point, with a search for lower electronic states, in the DFT code (232 atoms): 110 s on one H200.", "PBEsol single point, with a search for lower electronic states, in the DFT code (232 atoms): 45 s on one H200.", "RPBE single point, with a search for lower electronic states, in the DFT code (232 atoms): 41 s on one H200.", "r²SCAN relaxations of forms, paths and saddles in the DFT code, 12 runs (107 to 108 atoms): 187 to 1,778 s each on 8 vCPUs (AMD EPYC, AMD EPYC 9755).", "r²SCAN single point, with a search for lower electronic states, in the DFT code, 2 runs (108 atoms): 371 to 647 s each on 16 vCPUs (AMD EPYC, Intel Xeon 6975P-C).", "PBEsol single point, with a search for lower electronic states, in the DFT code (108 atoms): 311 s on 8 vCPUs (AMD EPYC).", "RPBE single point, with a search for lower electronic states, in the DFT code (108 atoms): 339 s on 8 vCPUs (AMD EPYC)."]}